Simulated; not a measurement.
{"material": "P4₂/nmc ZrO₂(100) on Fm-3m Li₂Te(110)", "family": "junctions of semiconductors and insulators", "design": {"substrate": "Li2Te", "film": "ZrO2 P4_2/nmc", "fit": 1}, "method": "One abrupt interface between two stoichiometric slabs in vacuum, at 0 K, with the film strained to the substrate. Indices are on the axes of each space group's standard setting. Each crystal was relaxed beforehand in r²SCAN+rVV10 in VASP. The learned potential PET-MAD ranked its faces and endings, and with D3 chose the arrangement, and but for magnetic metals and some other magnets set the film's thinning and inner displacements and each slab's far face, which DFT holds as they are. r²SCAN+rVV10 in our DFT code (PAW, 480 eV, dipole correction) relaxed up to 6 Å on each side of the interface, and the same atoms of each slab alone, for up to three pairs of endings. The values are those of the pair with the highest work of separation less the cost of its two cuts, which is the potential's less what the bare slabs gain in DFT. Band edges are those of the unstrained bulk crystals in HSE06, plus any spin–orbit shift from r²SCAN in VASP, lined up by the atoms' potentials in each slab's middle, and followed to the interface along any field there.", "check_against_measurements": {"summary": "The valence offsets were compared with published measurements on 103 pairs, whatever face was measured, and the conduction offsets on 40, many of them derived from measured gaps. They were 0.91 and 0.93 eV off (root mean square). Half of the valence offsets were within 0.38 eV, but 19 missed by over 1 eV, and the worst by 3.9 eV. Sorted afterwards, those with a face that is said to be made neutral by a partly filled plane, or with a warning of a field, did no better than predicting no change, and those with a gap of over 6 eV were about 1.2 eV off. The work and the dipole are unchecked. About a fifth of the library was added after this comparison: most of its magnets, ordered alloys and semimetals, every crystal of over 24 atoms, and those with Pr, Nd or a noble gas.", "properties": {"valence offset": {"bar": "missed, with a mean error in a change of 0.92 eV, against a bar of 0.35 and 1.76 for predicting no change", "least_change_taken_as_resolved": "0.95 eV"}, "conduction offset": {"bar": "missed, with a mean error in a change of 0.70 eV, against a bar of 0.35 and 1.42 for predicting no change", "least_change_taken_as_resolved": "0.95 eV"}}}, "known_limit": "Our DFT code often warns that a k-mesh, which is shifted off Γ, lacks the crystal's symmetry. For 107 bulk crystals with that warning, the HSE06 gaps were within 0.1 eV of VASP's. Its effect on the slabs is untested.", "warnings": ["Nothing tests how far the two crystals would react in time, or whether this interface could be grown. Other faces, endings or oxygen contents can give very different values."], "caution": "Some of these results are doubtful; see the notes after them.", "substrate": {"formula": "Li2Te", "space_group": "Fm-3m", "lattice_lengths_A": [6.484, 6.484, 6.484], "face": "(110)", "cells_in_the_ending": 1, "outer_planes_before_relaxing": "Li₂Te, Li₂Te at 2.3 Å", "on_the_relaxed_bare_face": "each element's outermost atom lies at a depth of 0.0 Å for Te and 0.2 Å for Li", "hse06_gap_eV": 2.92, "r2scan_rvv10_gap_without_spin_orbit_coupling_eV": 2.86, "spin_orbit_coupling_included": true, "bare_ionisation_energy_eV": 5.32, "bare_electron_affinity_eV": 2.4}, "film": {"formula": "ZrO2", "space_group": "P4_2/nmc", "lattice_lengths_A": [3.596, 3.596, 5.201], "face": "(100)", "cells_in_the_ending": 1, "outer_planes_before_relaxing": "ZrO₂, ZrO₂ at 1.8 Å", "on_the_relaxed_bare_face": "each element's outermost atom lies at a depth of 0.0 Å for O and 0.3 Å for Zr", "note": "The lattice lengths are the unstrained crystal's, and the bare levels the strained film's.", "hse06_gap_eV": 5.69, "r2scan_rvv10_gap_without_spin_orbit_coupling_eV": 4.58, "spin_orbit_coupling_included": true, "bare_ionisation_energy_eV": 6.98, "bare_electron_affinity_eV": 1.29}, "fit": "3 cells of ZrO₂(100) on 2 of Li₂Te(110), with [011] along [001], in 59.5 Å² and 147 atoms; the film is strained by +4.1% and +1.8% in the plane and −2.4% along its normal", "values": {"valence_offset_eV": -3.07, "conduction_offset_eV": -0.3, "work_of_separation_J_per_m2": 1.09, "shortest_distance_across_A": 1.87, "interface_dipole_eV": -1.41, "alignment": "staggered (type II), with the lower conduction edge in ZrO₂ and the higher valence edge in Li₂Te"}, "standard_errors": {}, "definitions": {"valence_offset_eV": "The film's valence edge less the substrate's.", "conduction_offset_eV": "The film's conduction edge less the substrate's.", "work_of_separation_J_per_m2": "The energy to part the interface into two relaxed slabs, with the film still strained.", "shortest_distance_across_A": "The shortest distance between an atom of the substrate and one of the film.", "interface_dipole_eV": "How far joining raises the film's levels against the substrate's, from where a common vacuum level puts them."}, "search": ["the learned potential PET-MAD, with D3's dispersion, relaxed 32 placings, and has a work of separation of 1.20 J/m² for this one", "Li₂Te ends, before relaxing and in one cell of its face, in Li₂Te, Li₂Te at 2.3 Å", "ZrO₂ ends, before relaxing and in one cell of its face, in ZrO₂, ZrO₂ at 1.8 Å"], "other_endings": [], "bonding": "shortest distance across 1.87 Å (O–Li, the film's atom first); contacts within 1.17 times their covalent radii and 0.7 Å of both atoms' shortest: O–Li 10.1 per nm² at 1.87–2.04 Å, Zr–Te 3.4 per nm² at 2.90–2.93 Å", "structure": {"cell_A": [[0.0, 6.484, 0.0], [-9.17, 0.0, 0.0], [0.0, 0.0, 50.4]], "symbols": "Li Li Te Li Li Te Li Li Te Li Li Te Li Li Te Li Li Te Li Li Te Li Li Te Li Li Te Li Li Te Li Li Te Li Li Te Li Li Te Li Li Te Li Li Te Li Li Te Zr O O Zr O O Zr O O Zr O O Zr O O Zr O O Zr O O Zr O O Zr O O Zr O O Zr O O Zr O O Zr O O Zr O O Zr O O Zr O O Zr O O Zr O O Zr O O Zr O O Zr O O Zr O O Zr O O Zr O O Zr O O Zr O O Zr O O Zr O O Zr O O Zr O O Zr O O Zr O O Zr O O", "substrate_atoms": 48, "positions_from_the_learned_potential_A": [[-4.58, 4.67, 7.38], [-4.58, 1.81, 7.38], [-2.28, 3.24, 7.21], [-2.29, 1.65, 9.49], [-2.29, 4.84, 9.48], [-4.58, 0.0, 9.47], [-4.58, 4.86, 11.78], [-4.58, 1.62, 11.78], [-2.29, 3.24, 11.78], [-2.29, 1.62, 14.07], [-2.29, 4.86, 14.07], [-4.58, 0.0, 14.07], [-4.58, 4.86, 16.36], [-4.58, 1.62, 16.36], [-2.29, 3.24, 16.36], [-2.29, 1.62, 18.65], [-2.29, 4.86, 18.65], [-4.58, 0.0, 18.65], [-4.78, 4.82, 20.94], [-4.63, 1.83, 20.81], [-2.28, 3.3, 20.97], [-0.79, 2.15, 24.14], [-2.27, 6.07, 21.59], [-4.47, 0.22, 22.92], [-9.16, 4.67, 7.38], [-9.16, 1.81, 7.38], [-6.87, 3.24, 7.21], [-6.88, 1.65, 9.49], [-6.88, 4.84, 9.48], [-9.17, 0.0, 9.47], [0.0, 4.86, 11.78], [0.0, 1.62, 11.78], [-6.88, 3.24, 11.78], [-6.88, 1.62, 14.07], [-6.88, 4.86, 14.07], [0.0, 0.0, 14.07], [0.0, 4.86, 16.36], [0.0, 1.62, 16.36], [-6.88, 3.24, 16.36], [-6.88, 1.62, 18.65], [-6.88, 4.86, 18.65], [0.0, 0.0, 18.65], [-9.02, 4.71, 20.87], [-9.07, 1.68, 20.94], [-6.88, 3.21, 20.84], [-6.79, 0.03, 24.26], [-3.76, 4.44, 24.18], [-0.05, 6.32, 23.03], [-7.14, 2.89, 42.88], [-0.11, 3.07, 43.19], [-7.83, 5.05, 43.17], [-0.97, 1.85, 41.68], [-7.94, 1.73, 41.42], [-6.35, 3.92, 41.38], [-6.92, 3.21, 39.49], [-8.94, 3.57, 39.47], [-7.39, 5.68, 39.65], [-0.71, 2.21, 37.85], [-7.79, 1.93, 37.85], [-6.25, 4.1, 37.85], [-6.86, 3.24, 36.1], [-8.95, 3.52, 36.1], [-7.43, 5.66, 36.1], [-0.71, 2.21, 34.34], [-7.79, 1.93, 34.34], [-6.25, 4.1, 34.34], [-6.86, 3.24, 32.59], [-8.95, 3.52, 32.59], [-7.43, 5.66, 32.59], [-0.71, 2.21, 30.83], [-7.79, 1.93, 30.83], [-6.25, 4.1, 30.83], [-6.8, 3.08, 29.19], [-8.88, 3.53, 29.16], [-7.6, 5.87, 29.04], [-0.72, 2.05, 27.18], [-7.77, 1.91, 27.34], [-6.32, 4.14, 27.53], [-6.79, 3.19, 25.87], [-8.94, 3.25, 25.4], [-7.47, 5.35, 25.63], [-1.03, 5.05, 42.88], [-3.17, 5.24, 43.19], [-1.72, 0.73, 43.17], [-4.02, 4.01, 41.68], [-1.83, 3.89, 41.42], [-0.24, 6.08, 41.38], [-0.81, 5.37, 39.49], [-2.82, 5.73, 39.47], [-1.27, 1.36, 39.65], [-3.77, 4.37, 37.85], [-1.67, 4.09, 37.85], [-0.14, 6.27, 37.85], [-0.75, 5.4, 36.1], [-2.84, 5.68, 36.1], [-1.32, 1.34, 36.1], [-3.77, 4.37, 34.34], [-1.67, 4.09, 34.34], [-0.14, 6.27, 34.34], [-0.75, 5.4, 32.59], [-2.84, 5.68, 32.59], [-1.32, 1.34, 32.59], [-3.77, 4.37, 30.83], [-1.67, 4.09, 30.83], [-0.14, 6.27, 30.83], [-0.66, 5.34, 29.11], [-2.78, 5.66, 29.03], [-1.4, 1.44, 29.02], [-3.73, 4.18, 27.23], [-1.57, 3.95, 27.28], [-0.27, 6.31, 27.22], [-0.6, 5.14, 25.65], [-2.71, 5.43, 25.57], [-1.8, 1.49, 25.54], [-4.08, 0.72, 42.88], [-6.22, 0.91, 43.19], [-4.77, 2.89, 43.17], [-7.08, 6.17, 41.68], [-4.88, 6.05, 41.42], [-3.3, 1.76, 41.38], [-3.86, 1.04, 39.49], [-5.88, 1.41, 39.47], [-4.33, 3.52, 39.65], [-6.83, 0.05, 37.85], [-4.73, 6.25, 37.85], [-3.19, 1.94, 37.85], [-3.8, 1.08, 36.1], [-5.9, 1.35, 36.1], [-4.38, 3.5, 36.1], [-6.83, 0.05, 34.34], [-4.73, 6.25, 34.34], [-3.19, 1.94, 34.34], [-3.8, 1.08, 32.59], [-5.9, 1.35, 32.59], [-4.38, 3.5, 32.59], [-6.83, 0.05, 30.83], [-4.73, 6.25, 30.83], [-3.19, 1.94, 30.83], [-3.73, 1.01, 29.13], [-5.84, 1.28, 29.08], [-4.4, 3.56, 29.1], [-6.76, 6.42, 27.24], [-4.67, 6.13, 27.21], [-3.51, 2.0, 27.33], [-3.74, 0.8, 25.68], [-6.0, 1.25, 25.64], [-4.76, 3.61, 25.5]], "relaxed_positions_A": [[-4.58, 4.67, 7.38], [-4.58, 1.81, 7.38], [-2.28, 3.24, 7.21], [-2.29, 1.65, 9.49], [-2.29, 4.84, 9.48], [-4.58, 0.0, 9.47], [-4.58, 4.86, 11.78], [-4.58, 1.62, 11.78], [-2.29, 3.24, 11.78], [-2.29, 1.62, 14.07], [-2.29, 4.86, 14.07], [-4.58, 0.0, 14.07], [-4.58, 4.86, 16.36], [-4.58, 1.62, 16.36], [-2.29, 3.24, 16.36], [-2.29, 1.62, 18.65], [-2.29, 4.86, 18.65], [-4.58, 0.0, 18.65], [-4.76, 4.83, 20.91], [-4.63, 1.82, 20.78], [-2.27, 3.3, 21.06], [-0.83, 2.16, 24.08], [-2.27, 6.15, 21.58], [-4.52, 0.23, 22.9], [-9.16, 4.67, 7.38], [-9.16, 1.81, 7.38], [-6.87, 3.24, 7.21], [-6.88, 1.65, 9.49], [-6.88, 4.84, 9.48], [-9.17, 0.0, 9.47], [0.0, 4.86, 11.78], [0.0, 1.62, 11.78], [-6.88, 3.24, 11.78], [-6.88, 1.62, 14.07], [-6.88, 4.86, 14.07], [0.0, 0.0, 14.07], [0.0, 4.86, 16.36], [0.0, 1.62, 16.36], [-6.88, 3.24, 16.36], [-6.88, 1.62, 18.65], [-6.88, 4.86, 18.65], [0.0, 0.0, 18.65], [-9.02, 4.73, 20.83], [-9.07, 1.67, 20.92], [-6.88, 3.22, 20.93], [-6.81, 0.01, 24.27], [-3.74, 4.41, 24.1], [-0.03, 6.31, 23.03], [-7.13, 2.89, 42.86], [-0.11, 3.08, 43.17], [-7.83, 5.06, 43.15], [-0.96, 1.85, 41.65], [-7.93, 1.74, 41.4], [-6.35, 3.93, 41.36], [-6.91, 3.21, 39.47], [-8.93, 3.58, 39.45], [-7.38, 5.69, 39.63], [-0.71, 2.22, 37.83], [-7.78, 1.94, 37.83], [-6.24, 4.11, 37.83], [-6.86, 3.24, 36.08], [-8.95, 3.52, 36.08], [-7.43, 5.67, 36.08], [-0.71, 2.22, 34.32], [-7.78, 1.94, 34.32], [-6.24, 4.11, 34.32], [-6.86, 3.24, 32.57], [-8.95, 3.52, 32.56], [-7.43, 5.67, 32.57], [-0.71, 2.22, 30.81], [-7.78, 1.94, 30.81], [-6.24, 4.11, 30.81], [-6.85, 3.14, 29.15], [-8.9, 3.54, 29.16], [-7.53, 5.78, 29.03], [-0.75, 2.07, 27.15], [-7.79, 1.93, 27.32], [-6.2, 4.07, 27.46], [-6.79, 3.17, 25.81], [-8.98, 3.26, 25.4], [-7.49, 5.34, 25.67], [-1.02, 5.05, 42.86], [-3.16, 5.24, 43.17], [-1.71, 0.73, 43.15], [-4.02, 4.01, 41.65], [-1.82, 3.9, 41.4], [-0.23, 6.09, 41.36], [-0.8, 5.37, 39.47], [-2.82, 5.74, 39.45], [-1.27, 1.37, 39.63], [-3.76, 4.38, 37.83], [-1.67, 4.1, 37.83], [-0.13, 6.27, 37.83], [-0.74, 5.41, 36.08], [-2.84, 5.68, 36.08], [-1.31, 1.35, 36.08], [-3.76, 4.38, 34.32], [-1.67, 4.1, 34.32], [-0.13, 6.27, 34.32], [-0.74, 5.41, 32.57], [-2.84, 5.68, 32.56], [-1.31, 1.35, 32.57], [-3.76, 4.38, 30.81], [-1.67, 4.1, 30.81], [-0.13, 6.27, 30.81], [-0.71, 5.35, 29.09], [-2.78, 5.7, 29.07], [-1.39, 1.44, 29.0], [-3.79, 4.16, 27.16], [-1.59, 3.97, 27.3], [-0.25, 6.32, 27.23], [-0.6, 5.14, 25.65], [-2.74, 5.41, 25.56], [-1.81, 1.46, 25.52], [-4.08, 0.73, 42.86], [-6.22, 0.92, 43.17], [-4.77, 2.89, 43.15], [-7.08, 6.17, 41.65], [-4.88, 6.06, 41.4], [-3.29, 1.77, 41.36], [-3.86, 1.05, 39.47], [-5.87, 1.42, 39.45], [-4.33, 3.53, 39.63], [-6.82, 0.05, 37.83], [-4.73, 6.26, 37.83], [-3.19, 1.95, 37.83], [-3.8, 1.08, 36.08], [-5.89, 1.36, 36.08], [-4.37, 3.51, 36.08], [-6.82, 0.05, 34.32], [-4.73, 6.26, 34.32], [-3.19, 1.95, 34.32], [-3.8, 1.08, 32.57], [-5.89, 1.36, 32.56], [-4.37, 3.51, 32.57], [-6.82, 0.05, 30.81], [-4.73, 6.26, 30.81], [-3.19, 1.95, 30.81], [-3.75, 1.05, 29.1], [-5.86, 1.32, 29.07], [-4.34, 3.54, 29.09], [-6.78, 6.46, 27.24], [-4.68, 6.14, 27.23], [-3.5, 2.0, 27.29], [-3.75, 0.77, 25.65], [-6.0, 1.24, 25.64], [-4.75, 3.58, 25.42]], "largest_force_eV_per_A": 0.055}, "notes_on_the_results": {"warnings": ["The joined cell has rearranged, moving an atom of Li in Li₂Te by 3.3 Å, and another search could end elsewhere."]}, "run_times": ["structure search with the learned potential PET-MAD and D3 (147 atoms): 556 s on 16 vCPUs (AMD EPYC).", "r²SCAN+rVV10 potentials and edges of a bulk crystal in our DFT code, 2 runs (3 to 6 atoms): 4 to 5 s each on 16 vCPUs (AMD EPYC).", "HSE06 band edges of a bulk crystal in our DFT code, 2 runs (3 to 6 atoms): 6 s each on 16 vCPUs (AMD EPYC, Intel Xeon).", "r²SCAN+rVV10 relaxation of a slab in our DFT code, 3 runs (48 to 147 atoms): 19 to 437 s each on 16 vCPUs (AMD EPYC).", "r²SCAN+rVV10 single point of a slab in our DFT code, 3 runs (48 to 147 atoms): 13 to 124 s each on 16 vCPUs (AMD EPYC)."]}